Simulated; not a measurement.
{"property": "local vibrational modes of a defect", "host": "wurtzite AlN", "formula": "AlN", "defect": "Be on a site of Al paired with a vacancy of N", "symbol": "Be_Al–v_N", "charge": "+2", "space_group_of_the_host": "P6_3mc", "series": ["Local modes of Be on a site of Al paired with another defect, in wurtzite AlN", "Local modes of Be_Al–v_N in wurtzite AlN, by charge", "Local modes of Be_Al–v_N(+2) across hosts"], "method": "Every value is calculated by DFT, and not measured, in the plane-wave PAW program VASP 6.6.1, and is in the meta-GGA r²SCAN unless it's under another method's name. The cell has 160 sites, on the lattice of r²SCAN in our DFT code, with one mean-value k-point, a cutoff of 500 eV and the PAW files Al, Be and N_GW_new. Its charge has a uniform background, and its forces no correction for that. Each run began with a rough one in PBEsol, from neutral atoms, whose mismatch in charge can set off a BRMIX warning there. The form and spin that it starts from were the lowest at this charge in HSE06, in a search of many sites, shapes and spins in our DFT code, on an earlier build, in which this charge is stable for some Fermi levels. That leaves out states whose carrier spreads into the host's bands. Such a search misses a lower form in about 4% of cases. r²SCAN relaxed that start, and moved the light atom (Be#1) by ±0.02 Å along three axes. The other force constants began as the perfect supercell's in r²SCAN, with guessed springs for new bonds. Those that a local mode needs were then calculated, by further moves along it, until at least 95% of it lay along calculated moves. That analysis is by our own code. To compare methods, r²SCAN, the screened hybrid HSE06 and the GGAs PBEsol and RPBE were each set to relax the defect in a cell of 72 sites with one k-point, and to move one light atom there along its stiffest axis. All keep that one lattice. Each method's own would change its values. There is no dispersion term, spin–orbit coupling, temperature or zero-point expansion of the lattice.", "lab_check": "For modes of heavier atoms, r²SCAN passed a check against 45 measured lines in semiconductors, with none in an oxide. It found no mode for one. Its harmonic values of the rest were 2.0% off on average and 9% at worst, and its changes between defects in one host were 8% off, with the right sign in 269 of the 270 that were over 3%. HSE06 was about 2% off, and PBEsol and RPBE 3 to 4% too low. Over both H and heavier atoms, 45 isotope shifts were 4.6% off. Most of the measured lines were read in abstracts, reviews and tables, and no mode in a gap of the host's bands was among them.", "known_error": "Most defects' modes in such crystals differ by under 3% between this cell and a smaller one. But among those for which the smaller was given up, as here, they differed by up to 15%, and no cell larger than this one was tried. Harder PAW files at 950 eV changed 115 defects' modes by 0.5% on average and 7% at most. Moving every atom changed three defects' by at most 0.2%. A mode near a band's edge can count as local in one cell and not in another, and one can be missed if it's weakly localised, above all in a gap, or if it lies mostly on a displaced neighbour. Under 1,000 cm⁻¹ HSE06's values, which come from its forces, are now and then rough. ", "definitions": "A local mode here lies outside the perfect crystal's phonon bands (over 1% above their top, or in a gap and 2.5% clear of them), and has at least 30% of its kinetic energy on the light atoms and their neighbours. The defect's other atoms may have modes of their own, which are given apart, and only where they were calculated and lie over 2% above the bands. The point group is that of the atoms within about 3 Å of the defect, to 0.05 Å. Modes that it makes degenerate are given as one, at their mean, since the cell's shape and its k-points can split them, and can lower the point group too. Wavenumbers are harmonic unless they're called anharmonic, and are for each element's commonest isotope. Whether a mode shows in infrared absorption or Raman scattering isn't calculated. A light atom's force constants and own wavenumbers are with every other atom held, along its three principal axes, and aren't lines of a spectrum. Its quartiles are those of the wavenumbers among which its kinetic energy along that axis is shared once all atoms move. Inside the host's bands these are rough, since they rest mostly on the perfect crystal's force constants, and are no sharp lines. A small v is a vacancy.", "notes": ["A smaller cell, of 72 sites, was tried first and given up. A light atom's bond came out 1.2% off the search's."], "structure_in_r²SCAN": {"shape": "One Be lies 0.48 Å from a 4-fold site of Al, with 3 N at 1.69 to 1.70 Å. A 4-fold site of N is empty, 2.37 Å from the Be. Of the host's other atoms, these have drawn together: Al–N from 3.08 to 2.23 Å.", "point_group": "Cs", "atoms_Å": {"Be#1": "0.000 0.000 0.000", "N#2": "-0.369 1.488 -0.723", "N#3": "1.102 -1.069 -0.724", "N#4": "-0.376 -0.220 1.643", "Al#5": "-1.938 -1.122 -3.363"}, "largest_force_left_eV/Å": 0.009}, "electrons_in_r²SCAN": {"net_spin_μB": 0, "least_gap_within_one_spin_at_the_k_point_eV": 2.8, "energies_of_other_net_spins_above_it_unrelaxed_with_72_sites_and_one_k_point_eV": {"2 μB": 2.9}}, "top_of_the_host's_phonon_bands_in_r²SCAN": "898 cm⁻¹, from the force constants of a perfect cell of 160 sites. Those lack the long-range field of the longest longitudinal optical waves, which may lie higher, or in a gap. Without that field a gap among the optical bands can also close, and a mode in it then isn't listed.", "local_modes": "In r²SCAN none was found about Be#1, whose motion is shared among the host's own modes, or only weakly localised.", "light_atoms_in_r²SCAN": [{"atom": "Be#1", "neighbours_Å": {"N#2": 1.695, "N#3": 1.697, "N#4": 1.7}, "principal_axes": [{"axis": "0.48 -0.87 0.04", "force_constant_eV/Å²": 15.8, "own_wavenumber_cm⁻¹": 690, "quartiles_cm⁻¹": [570, 710, 810]}, {"axis": "-0.37 -0.16 0.91", "force_constant_eV/Å²": 14.9, "own_wavenumber_cm⁻¹": 671, "quartiles_cm⁻¹": [540, 700, 790]}, {"axis": "0.79 0.46 0.40", "force_constant_eV/Å²": 10.2, "own_wavenumber_cm⁻¹": 556, "quartiles_cm⁻¹": [510, 570, 570]}]}], "own_wavenumber_of_Be#1_along_its_stiffest_axis": {"by_method_with_72_sites_and_one_k_point_cm⁻¹": {"r²SCAN": 690, "HSE06": 705, "PBEsol": 704, "RPBE": 713}, "methods'_range_as_%_of_their_mean": 3.1}, "bonds_by_method_with_72_sites_and_one_k_point_Å": {"mean from Be#1 to N#2, N#3 and N#4": {"r²SCAN": 1.704, "HSE06": 1.701, "PBEsol": 1.698, "RPBE": 1.694}}, "host_crystal": {"primitive_cell_Å": ["3.1071 0.0000 0.0000", "-1.5536 2.6908 0.0000", "0.0000 0.0000 4.9789"], "supercell_matrices": {"160 sites": [[-4, 0, 0], [1, -2, 2], [2, 5, 0]], "72 sites": [[-3, -1, -1], [3, 1, -1], [0, -3, 1]]}}, "run_times": ["r²SCAN relaxation, force constants and local modes, in VASP, in the small cell (71 atoms): 809 s on 16 vCPUs (AMD EPYC).", "r²SCAN relaxation, force constants and local modes, in VASP, in the main cell (159 atoms): 1,477 s on 16 vCPUs (Intel Xeon).", "r²SCAN relaxation and displacements, in VASP, in the small cell (71 atoms): 462 s on 16 vCPUs (Intel Xeon).", "HSE06 relaxation and displacements, in VASP, in the small cell (71 atoms): 532 s on 16 vCPUs (AMD EPYC).", "PBEsol relaxation and displacements, in VASP, in the small cell (71 atoms): 151 s on 16 vCPUs (AMD EPYC).", "RPBE relaxation and displacements, in VASP, in the small cell (71 atoms): 136 s on 16 vCPUs (Intel Xeon).", "r²SCAN single point at another spin, in VASP, in the small cell (71 atoms): 81 s on 16 vCPUs (Intel Xeon)."]}